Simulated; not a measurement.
{"series": "Adsorption of compounds of Al on fluorinated bixbyite Y₂O₃(111), with 3.1 bridging F per nm²", "what_changes": "the ligands", "about": "These values are gathered from the members' own records, and the series may have further members that aren't given here. A pair of members is compared in the methods that have both. The methods disagree on it if two put it in opposite orders, each by more than any stated margin, and it's otherwise too close to tell if one is within that margin. Signs are counted likewise. A percentage is null where the mean size is within the margin. Agreement between methods doesn't show that they're right.", "quantities": [{"quantity": "adsorption energy, in eV", "methods_and_checks": ["Plane-wave PAW DFT, with one adsorbate in a periodic slab's cell. A learned potential proposed the poses, r²SCAN+rVV10 relaxed the best, and the other functionals took its lowest structure, which they relaxed again on metals and left as it was elsewhere, so another form may be lower in them. Each value is for the lowest structure found in which the adsorbate stays whole, counted from the clean slab and the free adsorbate, and is negative for binding. A member that reacted in every start, or in effect in its lowest structure, is missing. Reactions weren't searched for and no barrier was calculated, so a member with no remark on a lower product may be only metastable too. Members can also differ in their cell, as each one's coverage shows, and unlike surfaces in their slab's thickness and in how fully they're ended."], "members": [{"member": "AlCl3", "note": "0.5 per nm²; Al bonded to the surface's O at 1.74 Å; counted from the monomer, though its vapour can be largely dimers; its class is unchecked against measurements", "r²SCAN+rVV10": -3.61, "rev-vdW-DF2": -3.18, "RPBE-D3": -2.97, "HSE06-D3": -3.81, "ωB97M-V": -3.66}, {"member": "AlMe2Cl", "note": "0.5 per nm²; Cl bonded to the surface's Y at 2.80 Å; counted from the monomer, though its vapour can be largely dimers; its class is unchecked against measurements", "r²SCAN+rVV10": -3.03, "rev-vdW-DF2": -2.64, "RPBE-D3": -2.5, "HSE06-D3": -3.2, "ωB97M-V": -3.07}, {"member": "AlMe3", "note": "0.5 per nm²; Al bonded to the surface's O at 1.82 Å; counted from the monomer, though its vapour can be largely dimers; its class is unchecked against measurements", "r²SCAN+rVV10": -2.56, "rev-vdW-DF2": -2.16, "RPBE-D3": -2.03, "HSE06-D3": -2.71, "ωB97M-V": -2.57}, {"member": "AlMe2(OiPr)", "note": "0.5 per nm²; O bonded to the surface's Y at 2.34 Å; counted from the monomer, though its vapour can be largely dimers; its class is unchecked against measurements", "r²SCAN+rVV10": -3.4, "rev-vdW-DF2": -2.94, "RPBE-D3": -2.83, "HSE06-D3": -3.6, "ωB97M-V": -3.46}, {"member": "AlEt3", "note": "0.5 per nm²; Al bonded to the surface's O at 1.81 Å; counted from the monomer, though its vapour can be largely dimers; its class is unchecked against measurements", "r²SCAN+rVV10": -2.73, "rev-vdW-DF2": -2.27, "RPBE-D3": -2.16, "HSE06-D3": -2.9, "ωB97M-V": -2.76}], "agreement": {"margin": 0.05, "all methods": {"on_each_member's_sign": {"agree": 5, "disagree": 0}, "on_each_pair's_order": {"agree": 10, "disagree": 0}}, "rev-vdW-DF2 against r²SCAN+rVV10": {"on_each_member's_sign": {"agree": 5, "disagree": 0}, "on_each_pair's_order": {"agree": 10, "disagree": 0}, "mean_difference": 0.428, "mean_absolute_difference_as_percent_of_the_mean_size": 14.0, "mean_absolute_difference_in_changes_between_members_as_percent_of_their_mean_size": 7.2}, "RPBE-D3 against r²SCAN+rVV10": {"on_each_member's_sign": {"agree": 5, "disagree": 0}, "on_each_pair's_order": {"agree": 10, "disagree": 0}, "mean_difference": 0.568, "mean_absolute_difference_as_percent_of_the_mean_size": 18.5, "mean_absolute_difference_in_changes_between_members_as_percent_of_their_mean_size": 9.4}, "HSE06-D3 against r²SCAN+rVV10": {"on_each_member's_sign": {"agree": 5, "disagree": 0}, "on_each_pair's_order": {"agree": 10, "disagree": 0}, "mean_difference": -0.178, "mean_absolute_difference_as_percent_of_the_mean_size": 5.8, "mean_absolute_difference_in_changes_between_members_as_percent_of_their_mean_size": 4.7}, "ωB97M-V against r²SCAN+rVV10": {"on_each_member's_sign": {"agree": 5, "disagree": 0}, "on_each_pair's_order": {"agree": 10, "disagree": 0}, "mean_difference": -0.038, "mean_absolute_difference_as_percent_of_the_mean_size": 1.2, "mean_absolute_difference_in_changes_between_members_as_percent_of_their_mean_size": 4.3}}}]}